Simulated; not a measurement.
{"film": "amorphous In–Si oxide (In:Si = 5:1)", "defect": "an oxygen vacancy", "series": "Oxygen vacancies in amorphous In–Si oxide (In:Si = 5:1), from site to site", "method": "Plane-wave PAW DFT in our DFT code, at the one k-point (¼, ¼, ¼) and at the film's own fixed lattice. r²SCAN found the structures, with the middle of a smooth cutoff at 330 eV in the searches and then at 540 eV. HSE06, DD-PBE0 and HISS are single points at those structures, at 510 eV. DD-PBE0 has 1/ε∞ = 0.274 of exact exchange, by the film's calculated ε∞, and HISS is a double range-separated hybrid. An even number of electrons was relaxed without spin, and then tested for a lower magnetic state in r²SCAN, but in the hybrids only at saddles with a narrow gap. \"HSE06, relaxed\" is no single point, but has each structure converged again in HSE06. At each charge DFT relaxed starting structures about the site, and for a full shell that stayed there a learned potential proposed more. The lowest form at the site was taken, which needn't be the lowest in the cell. Where hops were searched, it then settled, step by step, into any lower minimum that it reaches with its electrons kept, either over less than 0.2 eV or, if that minimum is no hop away, by a way no higher than its lowest hop. Values are for the settled form unless they say otherwise. A vacancy lies at that O site of the perfect film which is left over when all O are matched to those by the least movement, so it can move while trapped electrons stay on some of the same metals. An ionised one often settles at another site, and its main level then includes that move. Annealing, which wasn't done, would let an ionised one find lower sites and the glass close up further about it, and so raise its levels. Where no other start held two electrons, some moved metals or an O by 1 to 3 Å to make room for them, and how fast such a form arises is unknown. A hop moves an O or H by over 1.5 Å to another site, or changes what an H is bonded to. It keeps any trapped electrons at every minimum and saddle on its way, and in r²SCAN has a barrier back of at least 0.15 eV. Its barrier is r²SCAN's highest saddle over the start, with no zero-point energy or correction for images. Where it has several, those within 0.1 eV of that one were tested too, and some lower ones, as where its prefactor is large. Its rate adds the waiting time over any of them that lengthens the wait by a quarter or more in some method. An untested one may still be the slowest. A rate is along that one way, and counts no time in any minimum but the start. A hop's end may fall further. A single hop may be undone, so these aren't the activation energies of diffusion. Climbing-image nudged elastic bands (NEBs) ran towards the likeliest neighbouring minima. A saddle was sought at each hump, and any that converged was relaxed down both sides, until saddles, or NEBs with no hump, joined the two ends, or a few rounds had run. The lowest hops found are given, with each sort of end in turn. Rates are from harmonic transition-state theory with quantum modes and no thermal expansion, times Skodje and Truhlar's tunnelling factor for a parabolic barrier. A prefactor is one saddle's rate divided by exp(−barrier/kT), so it includes the zero-point energy, which the barrier leaves out. Every method's rate has r²SCAN's prefactor, in which any other mode within 15 cm⁻¹ of zero counts as 15. The modes are the whole cell's, at the lower cutoff. Structures and charges are r²SCAN's. A metal counts as bonded to O and to H within 2.65 and 2.45 Å for In and 2.15 and 1.95 Å for Si. A bond to O is broken or made if it passes that by 0.15 Å on both sides. Coordinates are in Å from the O, the vacant site, the H or the middle of two H.", "film's_making": "The film is modelled by 6 cubic and periodic cells of 155 atoms, with no surface and no hydrogen of their own. They're fully oxidised (In at +3, Si at +4), so no cation dopes them, and they have no carriers. A learned potential cooled each from a melt, at 30 K/ps from 1,900 to 700 K, at no pressure. Its cations began mixed at random, and cells so small can't show whether they would separate. r²SCAN relaxed the cells to zero pressure, though a cube keeps a shear stress, mostly of 1 to 2 GPa, and aged them: it put a vacancy (neutral, and +2) or a proton at each O, or a hydride beside each metal atom, relaxed, undid that and relaxed again, and kept forms that were over 0.04 eV lower with no O–O or metal–metal bond. A wider search can still find lower ones. A sputtered or ALD film isn't made so, and its structure may differ.", "known_errors": "A random sample of defects was repeated, across some tens of amorphous oxides of In or Sn with various other cations. At the same structures, 55 r²SCAN barriers differed in VASP by 0.04 eV (root mean square; 5% of their mean). Against the RPA at the same structures, 227 barriers differed by 14% of their mean in r²SCAN, 8% in HSE06, 7% in DD-PBE0 and 18% in HISS (root mean squares). On average r²SCAN's were 7% lower, and HISS's 7% higher. The following tests are of the same methods in amorphous In–Ga–Zn oxides, and not in this film. At 34 sites r²SCAN's search was repeated with twice the effort and another seed. Of their 50 lowest barriers, 37 stayed within 0.05 eV. The rest moved by a median of 24%, and three several-fold, mostly as the defect began in another form. At the full cutoff and with opposite finite differences, 12 hops' r²SCAN prefactors moved by 0.08 of a decade (root mean square; 20%), but the harmonic approximation itself wasn't tested. Converged again in cells eight times as large, in r²SCAN at the lower cutoff, 61 barriers moved by 0.10 eV (root mean square; 12% of their mean), and most where the defect rearranges the film widely. Nine more had saddles whose filled level lay over r²SCAN's conduction edge or within 0.3 eV of it, and at least four of those ionised. Even with their electrons kept at the defect, the nine fell by 25% on average (17% in HSE06 at those structures), and two by over 75%. ", "lab_check": "Nothing that this method gives for defects in this film has been checked against measurements. Against six measured amorphous oxides with Sn or Mg, HSE06's gaps were on average 31% too narrow, and HISS's and DD-PBE0's 12 and 15% off (root mean squares). What follows is of the same method in oxides of In, Ga and Zn alone. We found no measured barrier or rate that is known to be this defect's, so these values are unchecked. Models of films' anneals and transistors' drift that were built on like calculations have missed their tests against measurements.", "cell": {"atoms": "In50 Si10 O95", "side_Å": 12.69, "film's_density_g/cm³": 6.14}, "site": "cell 5, site 121 (In3), an O that was chosen at random, apart from its cell's others", "charges": [{"charge": "+2", "start": {"vacant_O_site_in_the_perfect_film": {"its_metals_(and_how_many_O_each_has)": "In at 2.06 Å (5 O), In at 2.14 Å (5 O), In at 2.16 Å (5 O)", "Bader_charge_e": -1.29, "electron's_potential_energy_over_the_mean_at_O_eV": -0.13}}, "search": "14 relaxations at neighbouring places, 37 NEBs and 42 saddles", "hops": [{"hop": "the vacancy moves", "saddles_on_the_way": 1, "film's_change": {"furthest_move": "O by 1.53 Å", "move_over_0.5_Å": "1 O and 2 In", "bonds_broken": "3 In–O", "bonds_made": "4 In–O"}, "saddle": {"its_unstable_mode_moves_most": "O", "moving_O's_metals": "In at 2.00 Å (5 O), In at 2.09 Å (5 O)", "atoms_within_3.5_Å_of_the_moving_O_xyz": "O 0.00 0.00 0.00; In -1.08 0.74 -1.52; In 1.57 0.21 1.36; O 1.74 -1.88 1.44; O 1.40 2.27 1.51; In 0.75 -3.03 -0.09; In -1.81 0.70 2.50; O -0.95 -2.91 1.11; O -2.95 -0.27 -1.37; O -1.79 2.55 1.34; O 3.37 0.72 0.24", "imaginary_wavenumber_cm⁻¹": 108}, "end": {"metals_about_the_emptied_site": "In3"}, "end_over_the_start_eV": {"r²SCAN": -0.07, "HSE06": -0.19, "DD-PBE0": -0.2, "HISS": -0.31, "HSE06, relaxed": -0.19}, "barrier_eV": {"r²SCAN": 0.46, "HSE06": 0.43, "DD-PBE0": 0.43, "HISS": 0.39, "HSE06, relaxed": 0.42}, "barrier's_range_across_methods": {"eV": 0.07, "percent_of_their_mean": 16}, "zero-point_change_eV": -0.01, "rates": {"100 °C": {"prefactor_THz": 20.0, "log10_of_the_rate_per_second": {"r²SCAN": 7.1, "HSE06": 7.5, "DD-PBE0": 7.5, "HISS": 8.0, "HSE06, relaxed": 7.7}, "range_in_decades": 0.9}, "250 °C": {"prefactor_THz": 21.0, "log10_of_the_rate_per_second": {"r²SCAN": 8.9, "HSE06": 9.2, "DD-PBE0": 9.2, "HISS": 9.5, "HSE06, relaxed": 9.3}, "range_in_decades": 0.7}, "400 °C": {"prefactor_THz": 21.0, "log10_of_the_rate_per_second": {"r²SCAN": 9.9, "HSE06": 10.1, "DD-PBE0": 10.1, "HISS": 10.4, "HSE06, relaxed": 10.2}, "range_in_decades": 0.5}}}, {"hop": "the vacancy moves", "saddles_on_the_way": 3, "film's_change": {"furthest_move": "O by 2.72 Å", "move_over_0.5_Å": "20 O and 7 In", "bonds_broken": "15 In–O", "bonds_made": "13 In–O"}, "saddle": {"its_unstable_mode_moves_most": "O", "moving_O's_metals": "In at 2.06 Å (5 O), In at 2.16 Å (6 O)", "atoms_within_3.5_Å_of_the_moving_O_xyz": "O 0.00 0.00 0.00; In 0.82 1.65 0.92; In -0.08 -2.03 -0.72; In -0.84 -1.37 2.22; O -1.34 2.31 0.70; O -1.83 -2.02 0.48; In -1.94 1.61 -1.39; O 2.61 1.59 -0.20; O 0.67 -2.77 1.35; O 1.56 -1.97 -2.11; O -1.53 -2.07 -2.26; O -1.44 0.41 3.11", "imaginary_wavenumber_cm⁻¹": 176}, "end": {"metals_about_the_emptied_site": "In4"}, "end_over_the_start_eV": {"r²SCAN": -0.16, "HSE06": -0.32, "DD-PBE0": -0.35, "HISS": -0.52, "HSE06, relaxed": -0.31}, "barrier_eV": {"r²SCAN": 1.09, "HSE06": 1.04, "DD-PBE0": 1.05, "HISS": 1.03, "HSE06, relaxed": 1.06}, "barrier's_range_across_methods": {"eV": 0.05, "percent_of_their_mean": 5}, "zero-point_change_eV": 0.0, "rates": {"100 °C": {"prefactor_THz": 8.6, "log10_of_the_rate_per_second": {"r²SCAN": -1.7, "HSE06": -1.1, "DD-PBE0": -1.2, "HISS": -1.0, "HSE06, relaxed": -1.4}, "range_in_decades": 0.7}, "250 °C": {"prefactor_THz": 9.3, "log10_of_the_rate_per_second": {"r²SCAN": 2.5, "HSE06": 2.9, "DD-PBE0": 2.9, "HISS": 3.0, "HSE06, relaxed": 2.8}, "range_in_decades": 0.5}, "400 °C": {"prefactor_THz": 9.6, "log10_of_the_rate_per_second": {"r²SCAN": 4.9, "HSE06": 5.2, "DD-PBE0": 5.2, "HISS": 5.2, "HSE06, relaxed": 5.0}, "range_in_decades": 0.4}}}, {"hop": "the vacancy moves", "saddles_on_the_way": 4, "film's_change": {"furthest_move": "O by 3.76 Å", "move_over_0.5_Å": "19 O and 12 In", "bonds_broken": "16 In–O", "bonds_made": "14 In–O"}, "saddle": {"its_unstable_mode_moves_most": "O", "moving_O's_metals": "In at 2.02 Å (5 O), In at 2.08 Å (5 O)", "atoms_within_3.5_Å_of_the_moving_O_xyz": "O 0.00 0.00 0.00; In -0.74 1.58 -1.03; In 1.21 -1.69 -0.06; O -0.36 -2.26 -1.40; O 2.00 -0.75 1.75; In -2.19 -1.75 -0.44; O -2.61 0.50 -1.01; O 0.18 2.31 1.75; In 2.11 1.53 1.85", "imaginary_wavenumber_cm⁻¹": 131}, "end": {"metals_about_the_emptied_site": "In3"}, "end_over_the_start_eV": {"r²SCAN": -0.41, "HSE06": -0.6, "DD-PBE0": -0.61, "HISS": -0.76, "HSE06, relaxed": -0.62}, "barrier_eV": {"r²SCAN": 1.16, "HSE06": 1.16, "DD-PBE0": 1.18, "HISS": 1.22, "HSE06, relaxed": 1.17}, "barrier's_range_across_methods": {"eV": 0.06, "percent_of_their_mean": 5}, "zero-point_change_eV": -0.01, "other_saddles_that_slow_it": [{"over_r²SCAN's_highest_eV": {"r²SCAN": -0.08, "HSE06": -0.01, "DD-PBE0": 0.0, "HISS": 0.08}, "imaginary_wavenumber_cm⁻¹": 122, "zero-point_change_eV": -0.02, "prefactor_THz": {"100 °C": 26.0, "250 °C": 25.0, "400 °C": 25.0}}], "rates": {"100 °C": {"prefactor_THz": 21.0, "log10_of_the_rate_per_second": {"r²SCAN": -2.3, "HSE06": -2.6, "DD-PBE0": -2.9, "HISS": -4.1, "HSE06, relaxed": -2.7}, "range_in_decades": 1.8}, "250 °C": {"prefactor_THz": 21.0, "log10_of_the_rate_per_second": {"r²SCAN": 2.1, "HSE06": 1.9, "DD-PBE0": 1.7, "HISS": 0.8, "HSE06, relaxed": 1.8}, "range_in_decades": 1.3}, "400 °C": {"prefactor_THz": 22.0, "log10_of_the_rate_per_second": {"r²SCAN": 4.6, "HSE06": 4.4, "DD-PBE0": 4.2, "HISS": 3.6, "HSE06, relaxed": 4.3}, "range_in_decades": 1.0}}, "notes": ["Its rates count the other saddle given too, while the barrier and the prefactor beside them are those of r²SCAN's highest alone. A height over it is from single points at both saddles, as the search left them, with spin tested only at a narrow gap. Relaxed HSE06 takes HSE06's."]}]}, {"charge": "0", "start": {"vacant_O_site_in_the_perfect_film": {"its_metals_(and_how_many_O_each_has)": "In at 2.06 Å (5 O), In at 2.14 Å (5 O), In at 2.16 Å (5 O)", "Bader_charge_e": -1.29, "electron's_potential_energy_over_the_mean_at_O_eV": -0.13}, "trapped_electrons": {"of_the_highest_filled_level": "In with 3 O has 21% (and gains 0.59 e), In with 4 O has 19% (and gains 0.57 e)", "closest_of_those_metals": "In–In at 2.80 Å, against 3.71 in the perfect film"}}, "search": "15 relaxations at neighbouring places, 25 NEBs and 26 saddles", "ionising": "It can give electrons to the conduction band. In r²SCAN the lowest such way found has its top 1.34 eV over the start. That is only an upper bound, and has no rate, since the band lies well over its true edge at this k-point. That way is lower than any hop that was found at this charge, so in r²SCAN it would probably ionise first.", "hops": [{"hop": "the vacancy moves", "saddles_on_the_way": 4, "film's_change": {"furthest_move": "O by 2.76 Å", "move_over_0.5_Å": "2 O and 2 In", "bonds_broken": "4 In–O", "bonds_made": "4 In–O"}, "saddle": {"its_unstable_mode_moves_most": "O", "moving_O's_metals": "In at 2.01 Å (4 O), In at 2.06 Å (5 O), In at 2.29 Å (5 O)", "atoms_within_3.5_Å_of_the_moving_O_xyz": "O 0.00 0.00 0.00; In 1.29 0.67 -1.38; In -0.03 0.24 2.05; In -1.11 -2.00 -0.12; O -0.06 -1.93 1.87; O -2.01 0.91 1.87; In -2.65 0.29 -1.14; O 0.57 -2.69 -1.36; O 0.87 2.66 -1.27; O 0.45 2.41 2.02; O 2.81 -0.77 -1.36; O 0.72 0.08 -3.26", "imaginary_wavenumber_cm⁻¹": 54}, "end": {"trapped_electrons": {"of_the_highest_filled_level": "In with 4 O has 16% (and gains 0.55 e), In with 4 O has 11% (and gains 0.36 e), In with 4 O has 9% (and gains 0.31 e)", "closest_of_those_metals": "In–In at 3.08 Å, against 3.35 in the perfect film"}, "metals_about_the_emptied_site": "In3"}, "end_over_the_start_eV": {"r²SCAN": 0.06, "HSE06": 0.01, "DD-PBE0": 0.03, "HISS": 0.1, "HSE06, relaxed": -0.01}, "barrier_eV": {"r²SCAN": 1.47, "HSE06": 1.42, "DD-PBE0": 1.46, "HISS": 1.53, "HSE06, relaxed": 1.42}, "barrier's_range_across_methods": {"eV": 0.12, "percent_of_their_mean": 8}, "zero-point_change_eV": 0.02, "rates": {"100 °C": {"prefactor_THz": 9.9, "log10_of_the_rate_per_second": {"HSE06": -6.2, "DD-PBE0": -6.7, "HISS": -7.7, "HSE06, relaxed": -6.2}, "range_in_decades": 1.6}, "250 °C": {"prefactor_THz": 12.0, "log10_of_the_rate_per_second": {"HSE06": -0.6, "DD-PBE0": -1.0, "HISS": -1.7, "HSE06, relaxed": -0.6}, "range_in_decades": 1.1}, "400 °C": {"prefactor_THz": 13.0, "log10_of_the_rate_per_second": {"HSE06": 2.5, "DD-PBE0": 2.2, "HISS": 1.6, "HSE06, relaxed": 2.5}, "range_in_decades": 0.9}}, "notes": ["At the saddle, in r²SCAN, the highest filled level lies over the conduction edge or within 0.3 eV of it, so in a larger cell the band may take its electrons."]}], "notes": ["The search went on past any minimum in which its electrons stayed on the same two metals, or in the same lone pair of a Sn, Sb or Ge, and counted that as its own site."]}], "note_on_the_runs": "A run of rough relaxations has up to four, with the time of all and the steps of the longest.", "run_times": ["rough r²SCAN relaxations of a search, in our DFT code, 8 runs (154 atoms): 187 to 1,233 s each on 4 vCPUs (AMD EPYC, Intel Xeon).", "rough r²SCAN bands, with their saddles and descents, in our DFT code, 62 runs (154 atoms): 157 to 4,050 s each on 4 vCPUs (AMD EPYC, Intel Xeon).", "r²SCAN saddle search and single point, in our DFT code, 5 runs (154 atoms): 238 to 558 s each on 8 vCPUs (AMD EPYC, Intel Xeon).", "single points in HSE06, DD-PBE0, HISS, with the search for lower states, in our DFT code, 8 runs (154 atoms): 35 to 100 s each on one H100.", "HSE06 saddle search and single point, in our DFT code, 4 runs (154 atoms): 31 to 36 s each on one H100.", "r²SCAN relaxation and single point, in our DFT code, 4 runs (154 atoms): 165 to 434 s each on 8 vCPUs (AMD EPYC, Intel Xeon).", "HSE06 relaxation and single point, in our DFT code, 4 runs (154 atoms): 19 to 38 s each on one H100.", "the whole cell's rough r²SCAN force constants, by finite differences, in our DFT code, 7 runs (154 atoms): 133 to 159 s each on one H100.", "single points in r²SCAN, HSE06, DD-PBE0, HISS, with the search for lower states, in our DFT code, 2 runs (154 atoms): 36 to 39 s each on one H100."]}